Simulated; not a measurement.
{"formula": "LiCe(CN2)2", "space_group": "P2_1/m", "property": "band gap", "method": {"name": "HSE06, without phonons or spin–orbit coupling", "program": "dft", "known_error": "We have no test on such magnets, and in our tests on 44 magnetic insulators of 3d metals HSE06 missed the measured gap by 0.7 eV on average."}, "notes": ["Whether the gap is direct is judged in the zone of the magnetic cell, which is twice as large as the crystal's primitive cell and folds its bands.", "The remaining notes are on the crystal's structure and ground state.", "r²SCAN leaves the 4f electron of trivalent Ce at the Fermi level, which can make an insulator a metal. A partly filled 4f shell has several states in r²SCAN, and a calculation can end in one that is up to 0.1 eV per atom above the lowest.", "r²SCAN can choose the wrong magnetic order, or give one to a crystal that really has none."], "caution": "The crystal's structure or ground state is in some doubt; see the notes after the results.", "values": {"band_gap_eV": 3.74, "gap_type": "indirect, but nearly direct", "least_direct_gap_eV": 3.76}, "structure": {"cell": {"a": 5.421, "b": 3.719, "c": 10.104, "beta": 100.9}, "sites": [["Li", "2e", 0.0908, 0.25, 0.3541], ["Ce", "2e", 0.5234, 0.25, 0.8071], ["C", "2e", 0.7175, 0.25, 0.4715], ["C", "2e", 0.9233, 0.25, 0.1096], ["N", "2e", 0.1478, 0.25, 0.1585], ["N", "2e", 0.6962, 0.25, 0.0661], ["N", "2e", 0.7012, 0.25, 0.3474], ["N", "2e", 0.7465, 0.25, 0.5939]], "relaxed_in": "r²SCAN", "starting_structure": "a guess, made by putting other elements into another crystal's structure, and relaxing or resizing it with learned potentials"}, "ground_state": {"method": "r²SCAN", "program": "dft", "energy_above_hull_meV_per_atom": 0, "band_gap_eV": 0.96, "magnetic_order": "antiferromagnetic", "kind_of_order_is_decided_in_this_method": false}, "notes_on_the_results": {"notes": ["The remaining notes are on the crystal's structure and ground state.", "The magnetic order is undecided, since the states that were compared may fill their orbitals differently.", "In its magnetic order, a distortion strains the crystal by up to 0.4% and shifts atoms by up to 0.02 Å, which is averaged out in the structure that is given."]}, "run_times": {"this_property": ["HSE06 single point with band energies (32 atoms, 20 k-points, bands at 7 k-points, spin-polarised): 31 min on 16 vCPUs (Intel Xeon)."]}}